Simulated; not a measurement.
{"film": "amorphous In–Si oxide (In:Si = 14:1)", "defect": "an oxygen vacancy", "series": "Oxygen vacancies in amorphous In–Si oxide (In:Si = 14:1), from site to site", "method": "Plane-wave PAW DFT in our DFT code, at the one k-point (¼, ¼, ¼) and at the film's own fixed lattice. r²SCAN found the structures, with the middle of a smooth cutoff at 330 eV in the searches and then at 540 eV. HSE06, DD-PBE0 and HISS are single points at those structures, at 510 eV. DD-PBE0 has 1/ε∞ = 0.252 of exact exchange, by the film's calculated ε∞, and HISS is a double range-separated hybrid. An even number of electrons was relaxed without spin, and then tested for a lower magnetic state in r²SCAN, but in the hybrids only at saddles with a narrow gap. \"HSE06, relaxed\" is no single point, but has each structure converged again in HSE06. At each charge DFT relaxed starting structures about the site, and for a full shell that stayed there a learned potential proposed more. The lowest form at the site was taken, which needn't be the lowest in the cell. Where hops were searched, it then settled, step by step, into any lower minimum that it reaches with its electrons kept, either over less than 0.2 eV or, if that minimum is no hop away, by a way no higher than its lowest hop. Values are for the settled form unless they say otherwise. A vacancy lies at that O site of the perfect film which is left over when all O are matched to those by the least movement, so it can move while trapped electrons stay on some of the same metals. An ionised one often settles at another site, and its main level then includes that move. Annealing, which wasn't done, would let an ionised one find lower sites and the glass close up further about it, and so raise its levels. Where no other start held two electrons, some moved metals or an O by 1 to 3 Å to make room for them, and how fast such a form arises is unknown. A hop moves an O or H by over 1.5 Å to another site, or changes what an H is bonded to. It keeps any trapped electrons at every minimum and saddle on its way, and in r²SCAN has a barrier back of at least 0.15 eV. Its barrier is r²SCAN's highest saddle over the start, with no zero-point energy or correction for images. Where it has several, those within 0.1 eV of that one were tested too, and some lower ones, as where its prefactor is large. Its rate adds the waiting time over any of them that lengthens the wait by a quarter or more in some method. An untested one may still be the slowest. A rate is along that one way, and counts no time in any minimum but the start. A hop's end may fall further. A single hop may be undone, so these aren't the activation energies of diffusion. Climbing-image nudged elastic bands (NEBs) ran towards the likeliest neighbouring minima. A saddle was sought at each hump, and any that converged was relaxed down both sides, until saddles, or NEBs with no hump, joined the two ends, or a few rounds had run. The lowest hops found are given, with each sort of end in turn. Rates are from harmonic transition-state theory with quantum modes and no thermal expansion, times Skodje and Truhlar's tunnelling factor for a parabolic barrier. A prefactor is one saddle's rate divided by exp(−barrier/kT), so it includes the zero-point energy, which the barrier leaves out. Every method's rate has r²SCAN's prefactor, in which any other mode within 15 cm⁻¹ of zero counts as 15. The modes are the whole cell's, at the lower cutoff. Structures and charges are r²SCAN's. A metal counts as bonded to O and to H within 2.65 and 2.45 Å for In and 2.15 and 1.95 Å for Si. A bond to O is broken or made if it passes that by 0.15 Å on both sides. Coordinates are in Å from the O, the vacant site, the H or the middle of two H.", "film's_making": "The film is modelled by 6 cubic and periodic cells of 152 atoms, with no surface and no hydrogen of their own. They're fully oxidised (In at +3, Si at +4), so no cation dopes them, and they have no carriers. A learned potential cooled each from a melt, at 30 K/ps from 1,900 to 700 K, at no pressure. Its cations began mixed at random, and cells so small can't show whether they would separate. 1 more of this film's cells was dropped for beginning to crystallise. r²SCAN relaxed the cells to zero pressure, though a cube keeps a shear stress, mostly of 1 to 2 GPa, and aged them: it put a vacancy (neutral, and +2) or a proton at each O, or a hydride beside each metal atom, relaxed, undid that and relaxed again, and kept forms that were over 0.04 eV lower with no O–O or metal–metal bond. A wider search can still find lower ones. A sputtered or ALD film isn't made so, and its structure may differ.", "known_errors": "A random sample of defects was repeated, across some tens of amorphous oxides of In or Sn with various other cations. At the same structures, 55 r²SCAN barriers differed in VASP by 0.04 eV (root mean square; 5% of their mean). Against the RPA at the same structures, 227 barriers differed by 14% of their mean in r²SCAN, 8% in HSE06, 7% in DD-PBE0 and 18% in HISS (root mean squares). On average r²SCAN's were 7% lower, and HISS's 7% higher. The following tests are of the same methods in amorphous In–Ga–Zn oxides, and not in this film. At 34 sites r²SCAN's search was repeated with twice the effort and another seed. Of their 50 lowest barriers, 37 stayed within 0.05 eV. The rest moved by a median of 24%, and three several-fold, mostly as the defect began in another form. At the full cutoff and with opposite finite differences, 12 hops' r²SCAN prefactors moved by 0.08 of a decade (root mean square; 20%), but the harmonic approximation itself wasn't tested. Converged again in cells eight times as large, in r²SCAN at the lower cutoff, 61 barriers moved by 0.10 eV (root mean square; 12% of their mean), and most where the defect rearranges the film widely. Nine more had saddles whose filled level lay over r²SCAN's conduction edge or within 0.3 eV of it, and at least four of those ionised. Even with their electrons kept at the defect, the nine fell by 25% on average (17% in HSE06 at those structures), and two by over 75%. ", "lab_check": "Nothing that this method gives for defects in this film has been checked against measurements. Against six measured amorphous oxides with Sn or Mg, HSE06's gaps were on average 31% too narrow, and HISS's and DD-PBE0's 12 and 15% off (root mean squares). What follows is of the same method in oxides of In, Ga and Zn alone. We found no measured barrier or rate that is known to be this defect's, so these values are unchecked. Models of films' anneals and transistors' drift that were built on like calculations have missed their tests against measurements.", "cell": {"atoms": "In56 Si4 O92", "side_Å": 12.58, "film's_density_g/cm³": 6.66}, "site": "cell 4, site 119 (In4), an O that was chosen at random, apart from its cell's others", "charges": [{"charge": "+2", "start": {"vacant_O_site_in_the_perfect_film,_which_isn't_the_chosen_one": {"its_metals_(and_how_many_O_each_has)": "In at 2.11 Å (6 O), In at 2.11 Å (6 O), In at 2.14 Å (6 O), In at 2.39 Å (6 O)", "Bader_charge_e": -1.28, "electron's_potential_energy_over_the_mean_at_O_eV": 0.04}}, "search": "21 relaxations at neighbouring places, 34 NEBs and 47 saddles", "hops": [{"hop": "the vacancy moves", "saddles_on_the_way": 1, "film's_change": {"furthest_move": "O by 2.05 Å", "move_over_0.5_Å": "4 O", "bonds_broken": "5 In–O", "bonds_made": "5 In–O"}, "saddle": {"its_unstable_mode_moves_most": "O", "moving_O's_metals": "In at 2.03 Å (6 O), In at 2.07 Å (6 O)", "atoms_within_3.5_Å_of_the_moving_O_xyz": "O 0.00 0.00 0.00; In -1.05 0.95 1.45; In -0.98 -1.74 -0.51; O 1.78 2.03 0.65; O -2.21 -1.39 1.21; O -0.13 -1.66 -2.56; In 2.17 -1.76 1.23; O 2.88 0.33 -1.17; O 0.34 -2.94 1.09; O -1.38 2.89 -0.04; In -0.62 2.49 -1.99; Si 2.56 1.87 -0.76; In 1.84 -0.83 -2.58; O -2.71 -1.01 -1.57; O -0.57 -0.23 3.31; O 2.54 -2.16 -0.83", "imaginary_wavenumber_cm⁻¹": 88}, "end": {"metals_about_the_emptied_site": "In3"}, "end_over_the_start_eV": {"r²SCAN": -0.6, "HSE06": -0.65, "DD-PBE0": -0.65, "HISS": -0.77, "HSE06, relaxed": -0.66}, "barrier_eV": {"r²SCAN": 0.23, "HSE06": 0.18, "DD-PBE0": 0.18, "HISS": 0.14, "HSE06, relaxed": 0.14}, "barrier's_range_across_methods": {"eV": 0.1, "percent_of_their_mean": 55}, "repeats": [{"method": "r²SCAN in VASP 6.6.1, with its usual PAW potentials (In_d, Si, O and H), at 600 eV and at the same k-point and structures. Where a filled level lies within 0.5 eV of the conduction edge, the lower of a singlet and a triplet is taken. A charged cell's PBEsol start warns of BRMIX, as it begins from neutral atoms.", "barrier_eV": 0.25}], "zero-point_change_eV": 0.01, "rates": {"100 °C": {"prefactor_THz": 9.0, "log10_of_the_rate_per_second": {"r²SCAN": 9.8, "HSE06": 10.5, "DD-PBE0": 10.5, "HISS": 11.1, "HSE06, relaxed": 11.1}, "range_in_decades": 1.3}, "250 °C": {"prefactor_THz": 9.6, "log10_of_the_rate_per_second": {"r²SCAN": 10.8, "HSE06": 11.2, "DD-PBE0": 11.2, "HISS": 11.7, "HSE06, relaxed": 11.7}, "range_in_decades": 0.9}, "400 °C": {"prefactor_THz": 10.0, "log10_of_the_rate_per_second": {"r²SCAN": 11.3, "HSE06": 11.6, "DD-PBE0": 11.6, "HISS": 12.0, "HSE06, relaxed": 12.0}, "range_in_decades": 0.7}}}, {"hop": "the vacancy moves", "saddles_on_the_way": 1, "film's_change": {"furthest_move": "O by 1.67 Å", "move_over_0.5_Å": "1 O", "bonds_broken": "2 In–O", "bonds_made": "2 In–O"}, "saddle": {"its_unstable_mode_moves_most": "O", "moving_O's_metals": "In at 2.14 Å (5 O), In at 2.16 Å (6 O), In at 2.40 Å (6 O), In at 2.59 Å (5 O)", "atoms_within_3.5_Å_of_the_moving_O_xyz": "O 0.00 0.00 0.00; In -1.23 1.40 1.06; In 0.17 -1.23 -1.77; In 0.81 -0.84 2.09; In 1.92 1.70 -0.33; O 2.30 0.43 1.28; In -2.19 -1.79 0.71; O -0.16 0.97 2.82; O -1.37 -0.05 -2.73; O -1.67 -2.35 -1.21; O -2.82 0.15 1.35; O 2.38 -1.33 -1.57; O -0.91 -1.99 2.38; O -2.45 2.19 -0.54; O 2.00 1.38 -2.39; O 2.39 -2.25 1.11; In -1.50 2.04 -2.40", "imaginary_wavenumber_cm⁻¹": 103}, "end": {"metals_about_the_emptied_site": "In3"}, "end_over_the_start_eV": {"r²SCAN": -0.01, "HSE06": 0.0, "DD-PBE0": 0.0, "HISS": -0.01, "HSE06, relaxed": -0.02}, "barrier_eV": {"r²SCAN": 0.28, "HSE06": 0.3, "DD-PBE0": 0.3, "HISS": 0.3, "HSE06, relaxed": 0.3}, "barrier's_range_across_methods": {"eV": 0.03, "percent_of_their_mean": 9}, "zero-point_change_eV": -0.01, "rates": {"100 °C": {"prefactor_THz": 9.4, "log10_of_the_rate_per_second": {"r²SCAN": 9.3, "HSE06": 9.0, "DD-PBE0": 9.0, "HISS": 8.9, "HSE06, relaxed": 8.9}, "range_in_decades": 0.4}, "250 °C": {"prefactor_THz": 9.2, "log10_of_the_rate_per_second": {"r²SCAN": 10.3, "HSE06": 10.1, "DD-PBE0": 10.1, "HISS": 10.0, "HSE06, relaxed": 10.1}, "range_in_decades": 0.3}, "400 °C": {"prefactor_THz": 9.2, "log10_of_the_rate_per_second": {"r²SCAN": 10.9, "HSE06": 10.7, "DD-PBE0": 10.7, "HISS": 10.7, "HSE06, relaxed": 10.7}, "range_in_decades": 0.2}}}, {"hop": "the vacancy moves", "saddles_on_the_way": 2, "film's_change": {"furthest_move": "O by 2.47 Å", "move_over_0.5_Å": "4 O", "bonds_broken": "4 In–O", "bonds_made": "4 In–O"}, "saddle": {"its_unstable_mode_moves_most": "O", "moving_O's_metals": "In at 2.03 Å (4 O), In at 2.18 Å (6 O), In at 2.21 Å (4 O)", "atoms_within_3.5_Å_of_the_moving_O_xyz": "O 0.00 0.00 0.00; In -0.68 -1.46 1.24; In 0.63 2.05 0.38; In 1.03 -0.55 -1.88; O 1.26 1.53 -1.80; O 1.41 -1.82 1.64; O -0.58 -1.76 -2.21; O 0.08 1.75 2.37; O -1.04 2.81 -0.69; In -2.59 1.38 -1.03; O 2.76 1.56 0.48; In 2.84 -0.38 1.44; O -1.63 -3.05 0.40", "imaginary_wavenumber_cm⁻¹": 53}, "end": {"metals_about_the_emptied_site": "In4"}, "end_over_the_start_eV": {"r²SCAN": -0.28, "HSE06": -0.3, "DD-PBE0": -0.3, "HISS": -0.34, "HSE06, relaxed": -0.29}, "barrier_eV": {"r²SCAN": 0.41, "HSE06": 0.38, "DD-PBE0": 0.38, "HISS": 0.32, "HSE06, relaxed": 0.4}, "barrier's_range_across_methods": {"eV": 0.09, "percent_of_their_mean": 23}, "zero-point_change_eV": 0.0, "other_saddles_that_slow_it": [{"over_r²SCAN's_highest_eV": {"r²SCAN": -0.1, "HSE06": -0.1, "DD-PBE0": -0.1, "HISS": -0.08}, "imaginary_wavenumber_cm⁻¹": 88, "zero-point_change_eV": 0.0, "prefactor_THz": {"100 °C": 2.7, "250 °C": 2.9, "400 °C": 3.0}}], "rates": {"100 °C": {"prefactor_THz": 7.0, "log10_of_the_rate_per_second": {"r²SCAN": 7.3, "HSE06": 7.7, "DD-PBE0": 7.7, "HISS": 8.5, "HSE06, relaxed": 7.4}, "range_in_decades": 1.2}, "250 °C": {"prefactor_THz": 7.3, "log10_of_the_rate_per_second": {"r²SCAN": 8.8, "HSE06": 9.1, "DD-PBE0": 9.1, "HISS": 9.6, "HSE06, relaxed": 8.9}, "range_in_decades": 0.8}, "400 °C": {"prefactor_THz": 7.4, "log10_of_the_rate_per_second": {"r²SCAN": 9.7, "HSE06": 9.9, "DD-PBE0": 9.9, "HISS": 10.3, "HSE06, relaxed": 9.7}, "range_in_decades": 0.6}}, "notes": ["Its rates count the other saddle given too, while the barrier and the prefactor beside them are those of r²SCAN's highest alone. A height over it is from single points at both saddles, as the search left them, with spin tested only at a narrow gap. Relaxed HSE06 takes HSE06's."]}]}, {"charge": "0", "start": {"vacant_O_site_in_the_perfect_film": {"its_metals_(and_how_many_O_each_has)": "In at 2.09 Å (5 O), In at 2.15 Å (6 O), In at 2.20 Å (6 O), In at 2.30 Å (6 O)", "Bader_charge_e": -1.29, "electron's_potential_energy_over_the_mean_at_O_eV": -0.06}, "trapped_electrons": {"of_the_highest_filled_level": "In with 4 O has 19% (and gains 0.61 e), In with 5 O has 10% (and gains 0.28 e), In with 5 O has 5% (and gains 0.17 e)", "closest_of_those_metals": "In–In at 3.03 Å, against 3.21 in the perfect film"}}, "search": "15 relaxations at neighbouring places, 13 NEBs and 12 saddles", "ionising": "It can give electrons to the conduction band. In r²SCAN the lowest such way found has its top 0.05 eV over the start. That is only an upper bound, and has no rate, since the band lies well over its true edge at this k-point.", "hops": "None with a converged saddle and its electrons trapped all the way was found within about 3.5 eV, which doesn't show that there is none.", "notes": ["The search went on past any minimum in which its electrons stayed on the same two metals, or in the same lone pair of a Sn, Sb or Ge, and counted that as its own site."]}], "note_on_the_runs": "A run of rough relaxations has up to four, with the time of all and the steps of the longest.", "run_times": ["rough r²SCAN relaxations of a search, in our DFT code, 11 runs (151 atoms): 158 to 1,841 s each on 4 vCPUs (AMD EPYC, Intel Xeon).", "rough r²SCAN bands, with their saddles and descents, in our DFT code, 47 runs (151 atoms): 122 to 3,582 s each on 4 vCPUs (AMD EPYC, Intel Xeon).", "r²SCAN saddle search and single point, in our DFT code, 3 runs (151 atoms): 256 to 626 s each on 8 vCPUs (Intel Xeon).", "single points in HSE06, DD-PBE0, HISS, with the search for lower states, in our DFT code, 6 runs (151 atoms): 34 to 59 s each on one H100.", "HSE06 saddle search and single point, in our DFT code, 3 runs (151 atoms): 29 to 39 s each on one H100.", "r²SCAN relaxation and single point, in our DFT code, 4 runs (151 atoms): 165 to 493 s each on 8 vCPUs (AMD EPYC, Intel Xeon).", "HSE06 relaxation and single point, in our DFT code, 3 runs (151 atoms): 19 to 32 s each on one H100.", "the whole cell's rough r²SCAN force constants, by finite differences, in our DFT code, 5 runs (151 atoms): 132 to 160 s each on one H100.", "single points in r²SCAN, HSE06, DD-PBE0, HISS, with the search for lower states, in our DFT code, 2 runs (151 atoms): 39 to 45 s each on one H100."]}